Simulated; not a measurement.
{"reaction": "SiH3N(CH3)2 + CH3 → SiH3N(CH2)(CH3) + CH4", "what": "Abstraction in the gas: CH3 takes H from C.", "about": "One reaction of two uncharged molecules in the gas. The first is a precursor for atomic layer or chemical vapour deposition, a fragment of one or the product of its earlier exchanges, and the other a co-reactant, etchant, by-product or radical that it may meet. Such reactions run where doses overlap, and are only analogues of those on a surface. The reaction was listed by rule, so the same pair may react faster in another way, and its molecules may never have been made. Each is taken as a monomer, though some, such as BH3 and many of Al's, dimerise. Formulas show which atoms are joined, and no multiple bonds.", "method": {"program": "PySCF 2.15.1, in Gaussian basis sets with density fitting. Elements beyond Kr have scalar-relativistic core potentials, and lighter ones no relativity.", "search": "The learned potential OrbMol-v2 searched each molecule's shapes, conformers and spins. It sought the path from random guesses with the bonds half made, and by drawing the free molecules together, and followed each saddle down on both sides. Isomers of one complex are taken to interconvert freely.", "structures": "The lowest few forms of each molecule and the lowest path's saddles were relaxed in ωB97X-D3(BJ), in def2-TZVP with def2-SVP on C and H. So were that path's intermediates, and the reactants' complex and the deepest one where the potential binds them by over 34 kJ/mol, in one whole spin. That functional also gave the harmonic vibrations (by finite differences), the dipoles, the Mayer bond orders and the Hirshfeld charges, whose free atoms are spherical, spin-restricted Hartree–Fock ones.", "energies": "Single points on those structures in def2-TZVPD, with no counterpoise correction. ωB97M-V is the main method, and each molecule has the spin that is lowest in it. Open shells are unrestricted, and so is a singlet saddle, pair's complex or molecule with a partly filled d shell, where ωB97X-D3(BJ) finds that lower. Those states were tested for stability only in that functional, from which the others start. The d⁰ molecules of Cr, Ru and Os were tested too, unless a doubt says otherwise, but are taken as open shells only where all four functionals prefer that by 8 kJ/mol or more, since exact exchange favours it. Other singlet molecules are restricted and untested. r²SCAN has no exact exchange, and usually puts barriers too low. Spin–orbit coupling is left out, but for the levels of free O, OH and halogen atoms, which are from separate first-order PBE0 runs in our DFT code.", "CCSD(T)": "On restricted Hartree–Fock orbitals with a frozen core, in def2-TZVPP, plus MP2's change on going to def2-QZVPP. It isn't extrapolated to a complete basis. Transition metals' outer s and p shells, and the d shells of Ga to Br and In to I, are correlated in these valence bases with no counterpoise correction, which overbinds their saddles and complexes (by up to 26 kJ/mol, or 39%, in a few tests in MP2).", "thermal_terms": "Ideal gases at 1 bar, of rigid rotors with unscaled harmonic vibrations, each in one conformer. The entropy of modes under about 100 cm⁻¹ is damped by Grimme's formula. All the methods share these terms.", "rates": "Transition-state theory from the free reactants over each saddle, with Eckart's tunnelling. That is in series with their meeting, as hard spheres 5 Å across, and with the products' parting, by detailed balance with such a meeting (or for a single product, with its falling apart at kT/h). They're forward rates, in the limit of high pressure, with any complex in a steady state. An error of 10 kJ/mol changes one eightfold at 300 °C. The shared entropies' error can be tenfold too, and isn't in the spread."}, "known_errors": ["Against measurements on small molecules, ωB97M-V missed three of our five marks. Its reaction enthalpies are off by 7 kJ/mol on average (8%) in 27 cases with no transition metal, which passed, and by 20 (24%) in 14 with one, which missed. Its 16 rates of abstraction are off threefold on average, which passed. Its 12 other rates are off twentyfold, and their changes between like cases by 106%, which missed. The worst are its only two of transition metals: Ti(NMe2)4 with NH3 is ten million times too slow, for no known reason, and Fe(CO)4 with H2, which changes spin, 20,000 times too fast. Its 20 activation energies are off by 7 kJ/mol (42%), which missed. In that order CCSD(T), which lacks that Ti case, is off by 6%, 16%, elevenfold, eightfold and 21%. Four more cases have no calculated rate. Nearly all the rates are of silanes and germanes, and none is of Mo, W, Ru, Rh or Ir, nor of an exchange between centres, a silylation, an addition to an oxo or a transfer of O.", "In 47 random cases with a rate, most of them small, a separate search from other random starts gave one over ten times higher in 1 (2%), by 300,000 times, and over ten times lower in 2.", "DFT refines only the potential's lowest saddle for a stage, unless that fails. "], "molecules": {"SiH3N(CH3)2": {"spin": "singlet", "reacting_bonds": ["C–H 1.11 Å, order 0.96"], "charges_e": ["C -0.06"], "dipole_D": 1.06, "symmetry_number": 1}, "CH3": {"spin": "doublet", "dipole_D": 0.0, "symmetry_number": 6}, "SiH3N(CH2)(CH3)": {"spin": "doublet", "dipole_D": 0.97, "symmetry_number": 1}, "CH4": {"spin": "singlet", "reacting_bonds": ["C–H 1.10 Å, order 1.00"], "dipole_D": 0.0, "symmetry_number": 12}}, "reaction_enthalpy_at_298_K_kJ_mol": {"ωB97M-V": -57.5, "PW6B95-D3(BJ)": -62.8, "PBE0-D3(BJ)": -57.4, "r²SCAN-D4": -55.1, "CCSD(T)": -52.7, "range": "10.1 kJ/mol, 18% of their mean size", "signs": "agree"}, "of_which_zero_point_kJ_mol": 3.2, "reaction_entropy_at_298_K_J_mol_K": 2.7, "ωB97M-V_reaction_free_energy_at_1_bar_kJ_mol": {"100 °C": -58.4, "200 °C": -58.6, "300 °C": -58.8, "400 °C": -58.9}, "paths": [{"whole_spin": "doublet", "tries": 184, "path": "The lowest found. A lower one may exist.", "stages": [{"saddle_between": "the reactants' complex and the products' complex, by descents on the potential, whose saddle is like this one", "imaginary_mode_cm-1": "1565i", "enthalpy_over_the_free_reactants_at_298_K_kJ_mol": {"ωB97M-V": 36.9, "PW6B95-D3(BJ)": 25.1, "PBE0-D3(BJ)": 20.0, "r²SCAN-D4": 19.3, "CCSD(T)": 40.1, "range": "20.8 kJ/mol, 74% of their mean size", "signs": "agree"}, "of_which_zero_point_kJ_mol": -2.5, "entropy_at_298_K_J_mol_K": -127.3, "parting": ["C–H 1.28 Å, order 0.60"], "forming": ["C–H 1.45 Å, order 0.45"], "charge_on_the_first_reactants_atoms_e": 0.05, "spin_on_them": 0.46, "structure_Å": "C 0.00 0.00 0.00; H 0.07 0.81 -0.75; H -0.57 0.38 0.86; H 1.02 -0.23 0.35; N -0.63 -1.20 -0.54; C 0.08 -1.80 -1.61; H -0.37 -2.76 -1.92; H 0.03 -1.06 -2.65; H 1.16 -1.92 -1.40; Si -2.34 -1.39 -0.41; H -2.75 -1.02 0.97; H -2.66 -2.81 -0.71; H -3.12 -0.54 -1.36; C -0.13 -0.15 -3.77; H -0.27 -0.80 -4.64; H -1.01 0.44 -3.51; H 0.80 0.43 -3.81"}]}], "rates": {"°C": [100, 200, 300, 400], "log10_rate_constant_cm3_per_molecule_and_s": {"ωB97M-V": [-17.6, -16.7, -16.0, -15.5], "PW6B95-D3(BJ)": [-16.0, -15.4, -15.0, -14.6], "PBE0-D3(BJ)": [-15.3, -14.9, -14.5, -14.2], "r²SCAN-D4": [-15.2, -14.8, -14.4, -14.2], "CCSD(T)": [-18.0, -17.0, -16.3, -15.8], "range": [2.8, 2.2, 1.9, 1.6]}, "ωB97M-V_log10_chance_per_collision": [-8.3, -7.5, -6.9, -6.5], "ωB97M-V_limited_at_300_°C_by": "a saddle", "ωB97M-V_tunnelling_factor_at_the_highest_saddle": [5.8, 2.8, 2.0, 1.7]}, "run_times": ["search over shapes, conformers and spins, with the learned potential OrbMol-v2, 4 runs (4 to 13 atoms): 9 to 25 s each on 4 vCPUs (AMD EPYC, Intel Xeon).", "ωB97X-D3(BJ) relaxations and vibrations, and single points in four functionals, in PySCF, 4 runs (4 to 13 atoms): 15 to 505 s each on 4 vCPUs (AMD EPYC).", "search for a reaction's path, with the learned potential OrbMol-v2, 2 runs (17 atoms): 324 to 417 s each on 16 vCPUs (AMD EPYC).", "ωB97X-D3(BJ) saddle search and vibrations, and single points in four functionals, in PySCF (17 atoms): 677 s on 8 vCPUs (Intel Xeon).", "CCSD(T) in a triple-zeta basis, and MP2 in that and a quadruple-zeta one, in PySCF (17 atoms): 6,880 s on 16 vCPUs (AMD EPYC).", "CCSD(T) in a triple-zeta basis, and MP2 in that and a quadruple-zeta one, in PySCF, 2 runs (12 to 13 atoms): 349 to 1,474 s each on 8 vCPUs (AMD EPYC).", "CCSD(T) in a triple-zeta basis, and MP2 in that and a quadruple-zeta one, in PySCF, 2 runs (4 to 5 atoms): 7 to 11 s each on 4 vCPUs (AMD EPYC)."]}